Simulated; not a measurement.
{"series": "Al3Ti (D022) with any excess held in solution", "what_changes": "the composition", "about": "These values are gathered from the members' own records, and the series may have further members that aren't given here. A pair of members is compared in the methods that have both. The methods disagree on it if two put it in opposite orders, each by more than any stated margin, and it's otherwise too close to tell if one is within that margin. Signs are counted likewise. A percentage is null where the mean size is within the margin. Agreement between methods doesn't show that they're right.", "quantities": [{"quantity": "the activation energy for carrying Al through the bulk, in the direction where it's least, in eV", "methods_and_checks": ["Plane-wave DFT, on the structures of each member's meta-GGA, which began from a learned potential's search. PBEsol and RPBE are single points. An activation energy is the slope of the net transport's Arrhenius plot at 300 °C, with dilute defects in equilibrium, and includes their formation. In a compound a tracer's can be lower. This method missed its lab check. The main method differed from the measured values of 12 energies of vacancies' formation and migration by 12% on average; 5 elements' activation energies of self-diffusion by 3% on average; 5 elements' diffusion coefficients at high temperatures by a factor of 6.9 on average (all too low); 7 tracers' activation energies in compounds by 27% on average (5 too high); and 4 tracers' diffusion coefficients in compounds by a factor of 110 on average (all too low). Those are in Al, Co, Cu, Mo, MoSi2, Ni2Si, Ni3Al, NiAl, TiAl and W, and we found no firm value for Ru, Rh or Ir. Only the compounds' tracers were outside our limits. Compounds were taken as exactly stoichiometric, though a slight excess of one element can move their energies by more than these misses."], "members": [{"member": "0.2 at.% more Ti", "note": "For the Ti antisite with a vacancy: The search found other magnetic states, lower by up to 0.19 eV in r²SCAN. Their energies are used, but their structures weren't relaxed again. r²SCAN tends to overstate metals' magnetism.", "r²SCAN": 2.97, "PBEsol": 2.8, "RPBE": 2.59}, {"member": "stoichiometric", "note": "For the Ti antisite with a vacancy: The search found other magnetic states, lower by up to 0.19 eV in r²SCAN. Their energies are used, but their structures weren't relaxed again. r²SCAN tends to overstate metals' magnetism.", "r²SCAN": 3.31, "PBEsol": 3.12, "RPBE": 2.9}, {"member": "0.2 at.% more Al", "r²SCAN": 3.07, "PBEsol": 3.06, "RPBE": 2.82}], "agreement": {"margin": 0.05, "all methods": {"on_each_member's_sign": {"agree": 3, "disagree": 0}, "on_each_pair's_order": {"agree": 3, "disagree": 0}}, "PBEsol against r²SCAN": {"on_each_member's_sign": {"agree": 3, "disagree": 0}, "on_each_pair's_order": {"agree": 3, "disagree": 0}, "mean_difference": -0.123, "mean_absolute_difference_as_percent_of_the_mean_size": 4.0, "mean_absolute_difference_in_changes_between_members_as_percent_of_their_mean_size": 52.9}, "RPBE against r²SCAN": {"on_each_member's_sign": {"agree": 3, "disagree": 0}, "on_each_pair's_order": {"agree": 3, "disagree": 0}, "mean_difference": -0.347, "mean_absolute_difference_as_percent_of_the_mean_size": 11.1, "mean_absolute_difference_in_changes_between_members_as_percent_of_their_mean_size": 47.1}}}, {"quantity": "the activation energy for carrying Ti through the bulk, in the direction where it's least, in eV", "methods_and_checks": ["Plane-wave DFT, on the structures of each member's meta-GGA, which began from a learned potential's search. PBEsol and RPBE are single points. An activation energy is the slope of the net transport's Arrhenius plot at 300 °C, with dilute defects in equilibrium, and includes their formation. In a compound a tracer's can be lower. This method missed its lab check. The main method differed from the measured values of 12 energies of vacancies' formation and migration by 12% on average; 5 elements' activation energies of self-diffusion by 3% on average; 5 elements' diffusion coefficients at high temperatures by a factor of 6.9 on average (all too low); 7 tracers' activation energies in compounds by 27% on average (5 too high); and 4 tracers' diffusion coefficients in compounds by a factor of 110 on average (all too low). Those are in Al, Co, Cu, Mo, MoSi2, Ni2Si, Ni3Al, NiAl, TiAl and W, and we found no firm value for Ru, Rh or Ir. Only the compounds' tracers were outside our limits. Compounds were taken as exactly stoichiometric, though a slight excess of one element can move their energies by more than these misses."], "members": [{"member": "0.2 at.% more Ti", "note": "For the Ti antisite with a vacancy: The search found other magnetic states, lower by up to 0.19 eV in r²SCAN. Their energies are used, but their structures weren't relaxed again. r²SCAN tends to overstate metals' magnetism.", "r²SCAN": 3.19, "PBEsol": 3.06, "RPBE": 2.79}, {"member": "stoichiometric", "note": "For the Ti antisite with a vacancy: The search found other magnetic states, lower by up to 0.19 eV in r²SCAN. Their energies are used, but their structures weren't relaxed again. r²SCAN tends to overstate metals' magnetism.", "r²SCAN": 4.36, "PBEsol": 4.19, "RPBE": 3.9}, {"member": "0.2 at.% more Al", "r²SCAN": 3.36, "PBEsol": 3.24, "RPBE": 2.98}], "agreement": {"margin": 0.05, "all methods": {"on_each_member's_sign": {"agree": 3, "disagree": 0}, "on_each_pair's_order": {"agree": 3, "disagree": 0}}, "PBEsol against r²SCAN": {"on_each_member's_sign": {"agree": 3, "disagree": 0}, "on_each_pair's_order": {"agree": 3, "disagree": 0}, "mean_difference": -0.14, "mean_absolute_difference_as_percent_of_the_mean_size": 3.8, "mean_absolute_difference_in_changes_between_members_as_percent_of_their_mean_size": 4.3}, "RPBE against r²SCAN": {"on_each_member's_sign": {"agree": 3, "disagree": 0}, "on_each_pair's_order": {"agree": 3, "disagree": 0}, "mean_difference": -0.413, "mean_absolute_difference_as_percent_of_the_mean_size": 11.4, "mean_absolute_difference_in_changes_between_members_as_percent_of_their_mean_size": 6.8}}}, {"quantity": "the activation energy for carrying whole formula units through the bulk, in the direction where it's least, in eV", "methods_and_checks": ["Plane-wave DFT, on the structures of each member's meta-GGA, which began from a learned potential's search. PBEsol and RPBE are single points. An activation energy is the slope of the net transport's Arrhenius plot at 300 °C, with dilute defects in equilibrium, and includes their formation. In a compound a tracer's can be lower. This method missed its lab check. The main method differed from the measured values of 12 energies of vacancies' formation and migration by 12% on average; 5 elements' activation energies of self-diffusion by 3% on average; 5 elements' diffusion coefficients at high temperatures by a factor of 6.9 on average (all too low); 7 tracers' activation energies in compounds by 27% on average (5 too high); and 4 tracers' diffusion coefficients in compounds by a factor of 110 on average (all too low). Those are in Al, Co, Cu, Mo, MoSi2, Ni2Si, Ni3Al, NiAl, TiAl and W, and we found no firm value for Ru, Rh or Ir. Only the compounds' tracers were outside our limits. Compounds were taken as exactly stoichiometric, though a slight excess of one element can move their energies by more than these misses."], "members": [{"member": "0.2 at.% more Ti", "note": "For the Ti antisite with a vacancy: The search found other magnetic states, lower by up to 0.19 eV in r²SCAN. Their energies are used, but their structures weren't relaxed again. r²SCAN tends to overstate metals' magnetism.", "r²SCAN": 3.19, "PBEsol": 3.06, "RPBE": 2.79}, {"member": "stoichiometric", "note": "For the Ti antisite with a vacancy: The search found other magnetic states, lower by up to 0.19 eV in r²SCAN. Their energies are used, but their structures weren't relaxed again. r²SCAN tends to overstate metals' magnetism.", "r²SCAN": 4.36, "PBEsol": 4.19, "RPBE": 3.9}, {"member": "0.2 at.% more Al", "r²SCAN": 3.35, "PBEsol": 3.24, "RPBE": 2.98}], "agreement": {"margin": 0.05, "all methods": {"on_each_member's_sign": {"agree": 3, "disagree": 0}, "on_each_pair's_order": {"agree": 3, "disagree": 0}}, "PBEsol against r²SCAN": {"on_each_member's_sign": {"agree": 3, "disagree": 0}, "on_each_pair's_order": {"agree": 3, "disagree": 0}, "mean_difference": -0.137, "mean_absolute_difference_as_percent_of_the_mean_size": 3.8, "mean_absolute_difference_in_changes_between_members_as_percent_of_their_mean_size": 5.1}, "RPBE against r²SCAN": {"on_each_member's_sign": {"agree": 3, "disagree": 0}, "on_each_pair's_order": {"agree": 3, "disagree": 0}, "mean_difference": -0.41, "mean_absolute_difference_as_percent_of_the_mean_size": 11.3, "mean_absolute_difference_in_changes_between_members_as_percent_of_their_mean_size": 7.7}}}]}